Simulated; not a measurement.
{"material": "I-42d CdGeAs₂(100) on C2/m Al₂O₃(100)", "family": "junctions of semiconductors and insulators", "design": {"substrate": "Al2O3 C2/m", "film": "CdGeAs2", "fit": 1}, "method": "One abrupt interface between two stoichiometric slabs in vacuum, at 0 K, with the film strained to the substrate. Indices are on the axes of each space group's standard setting. Each crystal was relaxed beforehand in r²SCAN+rVV10 in VASP. The learned potential PET-MAD ranked its faces and endings, and with D3 chose the arrangement, and but for magnetic metals and some other magnets set the film's thinning and inner displacements and each slab's far face, which DFT holds as they are. r²SCAN+rVV10 in our DFT code (PAW, 480 eV, dipole correction) relaxed up to 6 Å on each side of the interface, and the same atoms of each slab alone, for up to three pairs of endings. The values are those of the pair with the highest work of separation less the cost of its two cuts, which is the potential's less what the bare slabs gain in DFT. Band edges are those of the unstrained bulk crystals in HSE06, plus any spin–orbit shift from r²SCAN in VASP, lined up by the atoms' potentials in each slab's middle, and followed to the interface along any field there.", "check_against_measurements": {"summary": "The valence offsets were compared with published measurements on 103 pairs, whatever face was measured, and the conduction offsets on 40, many of them derived from measured gaps. They were 0.91 and 0.93 eV off (root mean square). Half of the valence offsets were within 0.38 eV, but 19 missed by over 1 eV, and the worst by 3.9 eV. Sorted afterwards, those with a face that is said to be made neutral by a partly filled plane, or with a warning of a field, did no better than predicting no change, and those with a gap of over 6 eV were about 1.2 eV off. The work and the dipole are unchecked. About a fifth of the library was added after this comparison: most of its magnets, ordered alloys and semimetals, every crystal of over 24 atoms, and those with Pr, Nd or a noble gas.", "properties": {"valence offset": {"bar": "missed, with a mean error in a change of 0.92 eV, against a bar of 0.35 and 1.76 for predicting no change", "least_change_taken_as_resolved": "0.95 eV"}, "conduction offset": {"bar": "missed, with a mean error in a change of 0.70 eV, against a bar of 0.35 and 1.42 for predicting no change", "least_change_taken_as_resolved": "0.95 eV"}}}, "warnings": ["Nothing tests how far the two crystals would react in time, or whether this interface could be grown. Other faces, endings or oxygen contents can give very different values."], "caution": "Some of these results are doubtful; see the notes after them.", "substrate": {"formula": "Al2O3", "space_group": "C2/m", "lattice_lengths_A": [11.754, 2.903, 5.61], "face": "(100)", "cells_in_the_ending": 1, "outer_planes_before_relaxing": "AlO₂, Al at 0.9 Å, O₂ at 2.0 Å", "on_the_relaxed_bare_face": "each element's outermost atom lies at a depth of 0.0 Å for O and 0.3 Å for Al", "hse06_gap_eV": 6.64, "r2scan_rvv10_gap_without_spin_orbit_coupling_eV": 5.57, "spin_orbit_coupling_included": false, "bare_ionisation_energy_eV": 7.94, "bare_electron_affinity_eV": 1.3}, "film": {"formula": "CdGeAs2", "space_group": "I-42d", "lattice_lengths_A": [5.96, 5.96, 11.266], "face": "(100)", "cells_in_the_ending": 1, "outer_planes_before_relaxing": "CdGe, As₃ at 1.4 Å, As at 1.7 Å, Cd₂Ge₂ at 3.0 Å (the cut goes through a plane of Cd₂Ge₂, and leaves it partly filled, with CdGe)", "on_the_relaxed_bare_face": "each element's outermost atom lies at a depth of 0.0 Å for Ge, 1.1 Å for Cd and 1.4 Å for As", "note": "The lattice lengths are the unstrained crystal's, and the bare levels the strained film's.", "hse06_gap_eV": 0.45, "r2scan_rvv10_gap_without_spin_orbit_coupling_eV": 0.15, "spin_orbit_coupling_included": true, "bare_ionisation_energy_eV": 4.52, "bare_electron_affinity_eV": 4.06}, "fit": "1 cell of CdGeAs₂(100) on 4 of Al₂O₃(100), with [010] along [010], in 65.1 Å² and 224 atoms; the film is strained by −0.4% and −2.6% in the plane and +1.7% along its normal", "values": {"valence_offset_eV": 3.98, "conduction_offset_eV": -2.21, "work_of_separation_J_per_m2": 0.35, "shortest_distance_across_A": 2.18, "interface_dipole_eV": 0.56, "alignment": "straddling (type I), with the lower conduction edge in CdGeAs₂ and the higher valence edge in CdGeAs₂"}, "standard_errors": {}, "definitions": {"valence_offset_eV": "The film's valence edge less the substrate's.", "conduction_offset_eV": "The film's conduction edge less the substrate's.", "work_of_separation_J_per_m2": "The energy to part the interface into two relaxed slabs, with the film still strained.", "shortest_distance_across_A": "The shortest distance between an atom of the substrate and one of the film.", "interface_dipole_eV": "How far joining raises the film's levels against the substrate's, from where a common vacuum level puts them."}, "search": ["the learned potential PET-MAD, with D3's dispersion, relaxed 32 placings of 2 pairs of endings, and has a work of separation of 0.42 J/m² for this one", "Al₂O₃ ends, before relaxing and in one cell of its face, in AlO₂, Al at 0.9 Å, O₂ at 2.0 Å", "CdGeAs₂ ends, before relaxing and in one cell of its face, in CdGe, As₃ at 1.4 Å, As at 1.7 Å, Cd₂Ge₂ at 3.0 Å (the cut goes through a plane of Cd₂Ge₂, and leaves it partly filled, with CdGe)"], "other_endings": ["in the same DFT with CdGeAs₂ ending in As₂, Cd₂Ge₂ at 1.5 Å, As₃ at 2.9 Å (the cut goes through a plane of As₄, and leaves it partly filled, with As₂), which ranks 0.09 J/m² behind: valence offset +2.62 eV, conduction offset −3.57 eV, dipole −0.39 eV and work of separation 0.22 J/m², with a bare ionisation energy of 4.92 eV for CdGeAs₂ and As–Al nearest across (its joined cell's furthest atom, of Cd, moved 1.05 Å)"], "bonding": "shortest distance across 2.18 Å (Ge–O, the film's atom first); contacts within 1.17 times their covalent radii and 0.7 Å of both atoms' shortest: As–Al 1.5 per nm² at 2.74 Å", "structure": {"cell_A": [[5.806, 0.0, 0.0], [0.0, 11.219, 0.0], [0.0, 0.0, 60.48]], "symbols": "O O Al Al O O Al Al O O O O Al Al O O Al Al O O O O Al Al O O Al Al O O O O Al Al O O Al Al O O O O Al Al O O Al Al O O O O Al Al O O Al Al O O O O Al Al O O Al Al O O O O Al Al O O Al Al O O O O Al Al O O Al Al O O O O Al Al O O Al Al O O O O Al Al O O Al Al O O O O Al Al O O Al Al O O O O Al Al O O Al Al O O O O Al Al O O Al Al O O O O Al Al O O Al Al O O O O Al Al O O Al Al O O Cd Ge As As As As Cd Cd Ge Ge As As As As Cd Cd Ge Ge As As As As Cd Cd Ge Ge As As As As Cd Cd Ge Ge As As As As Cd Cd Ge Ge As As As As Cd Cd Ge Ge As As As As Cd Cd Ge Ge As As As As Cd Ge", "substrate_atoms": 160, "positions_from_the_learned_potential_A": [[1.45, 1.14, 6.8], [1.45, 4.31, 6.82], [0.0, 5.53, 7.06], [1.45, 2.72, 7.64], [0.0, 2.7, 8.65], [0.0, 5.56, 8.88], [1.45, 5.52, 9.84], [0.0, 2.8, 10.53], [1.45, 3.97, 10.63], [1.45, 1.45, 10.73], [0.0, 2.64, 12.48], [2.9, 0.11, 12.61], [1.45, 1.28, 12.65], [0.0, 4.16, 13.42], [1.45, 4.11, 14.4], [1.45, 1.41, 14.51], [0.0, 1.36, 15.49], [1.45, 4.23, 16.26], [0.0, 5.41, 16.3], [2.9, 2.88, 16.43], [1.45, 4.06, 18.18], [1.45, 1.53, 18.31], [0.0, 2.71, 18.35], [1.45, 5.59, 19.12], [0.0, 5.54, 20.1], [0.0, 2.83, 20.21], [1.45, 2.78, 21.19], [0.0, 0.05, 21.96], [1.45, 1.23, 22.0], [1.45, 4.31, 22.13], [5.8, 5.48, 23.88], [2.91, 2.96, 24.03], [1.45, 4.14, 24.05], [5.78, 1.41, 24.79], [1.43, 1.35, 25.75], [1.45, 4.26, 25.94], [2.89, 4.27, 26.94], [1.49, 1.46, 27.54], [2.86, 2.69, 27.73], [2.87, 0.21, 27.8], [1.45, 6.75, 6.8], [1.45, 9.92, 6.82], [0.0, 11.14, 7.06], [1.45, 8.33, 7.64], [0.0, 8.31, 8.65], [0.0, 11.17, 8.88], [1.45, 11.13, 9.84], [0.0, 8.41, 10.53], [1.45, 9.57, 10.63], [1.45, 7.06, 10.73], [0.0, 8.25, 12.48], [2.9, 5.72, 12.61], [1.45, 6.89, 12.65], [0.0, 9.77, 13.42], [1.45, 9.72, 14.4], [1.45, 7.02, 14.51], [0.0, 6.97, 15.49], [1.45, 9.84, 16.26], [0.0, 11.02, 16.3], [2.9, 8.49, 16.43], [1.45, 9.67, 18.18], [1.45, 7.14, 18.31], [0.0, 8.32, 18.35], [1.45, 11.2, 19.12], [0.0, 11.15, 20.1], [0.0, 8.44, 20.21], [1.45, 8.39, 21.19], [0.0, 5.66, 21.96], [1.45, 6.84, 22.0], [1.45, 9.92, 22.13], [5.8, 11.1, 23.89], [2.91, 8.59, 24.01], [1.45, 9.76, 24.05], [5.8, 7.02, 24.75], [1.45, 6.98, 25.73], [1.45, 9.86, 25.95], [2.91, 9.86, 26.95], [1.48, 7.04, 27.52], [2.9, 8.27, 27.73], [2.9, 5.83, 27.78], [4.35, 1.14, 6.8], [4.35, 4.31, 6.82], [2.9, 5.53, 7.06], [4.36, 2.72, 7.64], [2.9, 2.7, 8.65], [2.9, 5.56, 8.88], [4.35, 5.52, 9.84], [2.9, 2.8, 10.53], [4.36, 3.97, 10.63], [4.36, 1.45, 10.73], [2.9, 2.64, 12.48], [5.81, 0.11, 12.61], [4.35, 1.28, 12.65], [2.9, 4.16, 13.42], [4.35, 4.11, 14.4], [4.35, 1.41, 14.51], [2.9, 1.36, 15.49], [4.35, 4.23, 16.26], [2.9, 5.41, 16.3], [5.81, 2.88, 16.43], [4.35, 4.06, 18.18], [4.35, 1.53, 18.31], [2.9, 2.71, 18.35], [4.35, 5.59, 19.12], [2.9, 5.54, 20.1], [2.9, 2.83, 20.21], [4.35, 2.78, 21.19], [2.9, 0.05, 21.96], [4.35, 1.23, 22.0], [4.35, 4.31, 22.13], [2.9, 5.48, 23.89], [5.8, 2.97, 24.02], [4.35, 4.14, 24.05], [2.92, 1.41, 24.82], [4.37, 1.36, 25.83], [4.36, 4.25, 25.96], [0.01, 4.19, 26.93], [4.28, 1.49, 27.71], [0.02, 2.6, 27.76], [0.07, 0.06, 28.0], [4.35, 6.75, 6.8], [4.35, 9.92, 6.82], [2.9, 11.14, 7.06], [4.36, 8.33, 7.64], [2.9, 8.31, 8.65], [2.9, 11.17, 8.88], [4.35, 11.13, 9.84], [2.9, 8.41, 10.53], [4.36, 9.57, 10.63], [4.36, 7.06, 10.73], [2.9, 8.25, 12.48], [5.81, 5.72, 12.61], [4.35, 6.89, 12.65], [2.9, 9.77, 13.42], [4.35, 9.72, 14.4], [4.35, 7.02, 14.51], [2.9, 6.97, 15.49], [4.35, 9.84, 16.26], [2.9, 11.02, 16.3], [5.81, 8.49, 16.43], [4.35, 9.67, 18.18], [4.35, 7.14, 18.31], [2.9, 8.32, 18.35], [4.35, 11.2, 19.12], [2.9, 11.15, 20.1], [2.9, 8.44, 20.21], [4.35, 8.39, 21.19], [2.9, 5.66, 21.96], [4.35, 6.84, 22.0], [4.35, 9.92, 22.13], [2.91, 11.1, 23.9], [0.0, 8.59, 24.01], [4.36, 9.76, 24.05], [2.91, 7.03, 24.76], [4.36, 6.98, 25.74], [4.37, 9.88, 25.97], [0.02, 9.77, 26.94], [4.34, 7.03, 27.56], [0.0, 8.2, 27.76], [0.01, 5.76, 27.84], [3.01, 8.23, 52.39], [2.33, 3.65, 53.68], [2.23, 1.98, 52.0], [3.95, 3.79, 51.83], [4.92, 9.84, 52.14], [1.21, 6.54, 51.8], [0.17, 2.61, 50.43], [3.14, 10.96, 50.52], [5.8, 8.28, 50.48], [2.9, 5.47, 50.35], [4.38, 6.89, 49.07], [1.36, 9.71, 48.97], [1.62, 4.1, 48.83], [4.41, 1.27, 48.76], [2.96, 8.3, 47.4], [0.06, 5.52, 47.4], [2.96, 2.71, 47.4], [0.06, 11.11, 47.4], [1.5, 1.3, 46.07], [4.26, 4.1, 45.89], [4.57, 9.71, 45.89], [1.51, 6.91, 45.7], [0.06, 2.69, 44.37], [2.96, 11.13, 44.37], [0.06, 8.32, 44.37], [2.96, 5.5, 44.37], [4.41, 6.91, 43.04], [1.36, 9.71, 42.86], [1.66, 4.1, 42.85], [4.41, 1.3, 42.67], [2.96, 8.3, 41.33], [0.06, 5.52, 41.34], [2.96, 2.71, 41.34], [0.06, 11.11, 41.34], [1.5, 1.3, 40.01], [4.26, 4.1, 39.82], [4.57, 9.71, 39.82], [1.51, 6.91, 39.64], [0.06, 2.69, 38.3], [2.96, 11.13, 38.31], [0.06, 8.32, 38.3], [2.96, 5.5, 38.31], [4.41, 6.91, 36.97], [1.36, 9.71, 36.79], [1.66, 4.1, 36.79], [4.41, 1.3, 36.61], [2.96, 8.3, 35.27], [0.06, 5.52, 35.28], [2.96, 2.71, 35.27], [0.06, 11.11, 35.28], [1.5, 1.29, 33.91], [4.28, 4.11, 33.78], [4.54, 9.75, 33.77], [1.48, 6.92, 33.66], [0.12, 2.77, 32.18], [2.94, 11.11, 32.15], [0.03, 8.3, 32.31], [2.88, 5.48, 32.3], [4.13, 7.14, 30.97], [1.51, 9.35, 30.64], [2.01, 3.9, 30.71], [4.26, 1.48, 30.45], [0.06, 5.42, 30.27], [5.77, 11.02, 30.03]], "relaxed_positions_A": [[1.45, 1.14, 6.8], [1.45, 4.31, 6.82], [0.0, 5.53, 7.06], [1.45, 2.72, 7.64], [0.0, 2.7, 8.65], [0.0, 5.56, 8.88], [1.45, 5.52, 9.84], [0.0, 2.8, 10.53], [1.45, 3.97, 10.63], [1.45, 1.45, 10.73], [0.0, 2.64, 12.48], [2.9, 0.11, 12.61], [1.45, 1.28, 12.65], [0.0, 4.16, 13.42], [1.45, 4.11, 14.4], [1.45, 1.41, 14.51], [0.0, 1.36, 15.49], [1.45, 4.23, 16.26], [0.0, 5.41, 16.3], [2.9, 2.88, 16.43], [1.45, 4.06, 18.18], [1.45, 1.53, 18.31], [0.0, 2.71, 18.35], [1.45, 5.59, 19.12], [0.0, 5.54, 20.1], [0.0, 2.83, 20.21], [1.45, 2.78, 21.19], [0.0, 0.05, 21.96], [1.45, 1.23, 22.0], [1.45, 4.31, 22.13], [5.8, 5.48, 23.88], [2.91, 2.96, 24.02], [1.45, 4.13, 24.07], [5.78, 1.41, 24.8], [1.44, 1.35, 25.76], [1.45, 4.25, 25.94], [2.9, 4.25, 26.95], [1.48, 1.44, 27.55], [2.87, 2.67, 27.72], [2.87, 0.19, 27.8], [1.45, 6.75, 6.8], [1.45, 9.92, 6.82], [0.0, 11.14, 7.06], [1.45, 8.33, 7.64], [0.0, 8.31, 8.65], [0.0, 11.17, 8.88], [1.45, 11.13, 9.84], [0.0, 8.41, 10.53], [1.45, 9.57, 10.63], [1.45, 7.06, 10.73], [0.0, 8.25, 12.48], [2.9, 5.72, 12.61], [1.45, 6.89, 12.65], [0.0, 9.77, 13.42], [1.45, 9.72, 14.4], [1.45, 7.02, 14.51], [0.0, 6.97, 15.49], [1.45, 9.84, 16.26], [0.0, 11.02, 16.3], [2.9, 8.49, 16.43], [1.45, 9.67, 18.18], [1.45, 7.14, 18.31], [0.0, 8.32, 18.35], [1.45, 11.2, 19.12], [0.0, 11.15, 20.1], [0.0, 8.44, 20.21], [1.45, 8.39, 21.19], [0.0, 5.66, 21.96], [1.45, 6.84, 22.0], [1.45, 9.92, 22.13], [5.8, 11.1, 23.89], [2.91, 8.59, 24.01], [1.45, 9.76, 24.07], [5.8, 7.02, 24.77], [1.45, 6.99, 25.73], [1.45, 9.85, 25.95], [2.9, 9.85, 26.95], [1.47, 7.04, 27.54], [2.9, 8.26, 27.73], [2.9, 5.82, 27.78], [4.35, 1.14, 6.8], [4.35, 4.31, 6.82], [2.9, 5.53, 7.06], [4.36, 2.72, 7.64], [2.9, 2.7, 8.65], [2.9, 5.56, 8.88], [4.35, 5.52, 9.84], [2.9, 2.8, 10.53], [4.36, 3.97, 10.63], [4.36, 1.45, 10.73], [2.9, 2.64, 12.48], [5.81, 0.11, 12.61], [4.35, 1.28, 12.65], [2.9, 4.16, 13.42], [4.35, 4.11, 14.4], [4.35, 1.41, 14.51], [2.9, 1.36, 15.49], [4.35, 4.23, 16.26], [2.9, 5.41, 16.3], [5.81, 2.88, 16.43], [4.35, 4.06, 18.18], [4.35, 1.53, 18.31], [2.9, 2.71, 18.35], [4.35, 5.59, 19.12], [2.9, 5.54, 20.1], [2.9, 2.83, 20.21], [4.35, 2.78, 21.19], [2.9, 0.05, 21.96], [4.35, 1.23, 22.0], [4.35, 4.31, 22.13], [2.9, 5.48, 23.88], [5.8, 2.97, 24.01], [4.35, 4.14, 24.07], [2.92, 1.41, 24.83], [4.37, 1.36, 25.83], [4.36, 4.24, 25.95], [0.0, 4.2, 26.94], [4.3, 1.46, 27.72], [0.02, 2.61, 27.75], [0.06, 0.09, 27.96], [4.35, 6.75, 6.8], [4.35, 9.92, 6.82], [2.9, 11.14, 7.06], [4.36, 8.33, 7.64], [2.9, 8.31, 8.65], [2.9, 11.17, 8.88], [4.35, 11.13, 9.84], [2.9, 8.41, 10.53], [4.36, 9.57, 10.63], [4.36, 7.06, 10.73], [2.9, 8.25, 12.48], [5.81, 5.72, 12.61], [4.35, 6.89, 12.65], [2.9, 9.77, 13.42], [4.35, 9.72, 14.4], [4.35, 7.02, 14.51], [2.9, 6.97, 15.49], [4.35, 9.84, 16.26], [2.9, 11.02, 16.3], [5.81, 8.49, 16.43], [4.35, 9.67, 18.18], [4.35, 7.14, 18.31], [2.9, 8.32, 18.35], [4.35, 11.2, 19.12], [2.9, 11.15, 20.1], [2.9, 8.44, 20.21], [4.35, 8.39, 21.19], [2.9, 5.66, 21.96], [4.35, 6.84, 22.0], [4.35, 9.92, 22.13], [2.91, 11.1, 23.89], [-0.0, 8.59, 24.0], [4.36, 9.76, 24.07], [2.91, 7.02, 24.78], [4.36, 6.99, 25.75], [4.37, 9.86, 25.96], [0.01, 9.79, 26.95], [4.34, 7.03, 27.59], [0.0, 8.21, 27.75], [0.0, 5.77, 27.82], [3.01, 8.22, 52.42], [2.33, 3.64, 53.71], [2.23, 1.97, 52.03], [3.95, 3.78, 51.86], [4.92, 9.83, 52.17], [1.21, 6.53, 51.84], [0.17, 2.6, 50.47], [3.14, 10.95, 50.55], [5.8, 8.28, 50.51], [2.89, 5.46, 50.38], [4.38, 6.88, 49.1], [1.36, 9.7, 49.0], [1.62, 4.09, 48.87], [4.41, 1.26, 48.79], [2.96, 8.29, 47.43], [0.06, 5.52, 47.43], [2.96, 2.7, 47.43], [0.06, 11.1, 47.44], [1.5, 1.29, 46.1], [4.26, 4.09, 45.92], [4.57, 9.71, 45.92], [1.51, 6.9, 45.73], [0.05, 2.68, 44.4], [2.96, 11.12, 44.4], [0.05, 8.31, 44.4], [2.96, 5.49, 44.4], [4.41, 6.9, 43.07], [1.35, 9.7, 42.89], [1.66, 4.1, 42.89], [4.41, 1.29, 42.7], [2.96, 8.29, 41.37], [0.06, 5.52, 41.37], [2.96, 2.7, 41.37], [0.06, 11.1, 41.37], [1.5, 1.29, 40.04], [4.26, 4.09, 39.86], [4.57, 9.71, 39.85], [1.51, 6.9, 39.67], [0.05, 2.68, 38.34], [2.96, 11.12, 38.34], [0.05, 8.31, 38.34], [2.96, 5.49, 38.34], [4.41, 6.9, 37.01], [1.35, 9.7, 36.82], [1.66, 4.1, 36.82], [4.41, 1.29, 36.64], [2.96, 8.29, 35.3], [0.06, 5.52, 35.31], [2.96, 2.7, 35.3], [0.06, 11.1, 35.31], [1.5, 1.28, 33.94], [4.27, 4.11, 33.81], [4.55, 9.73, 33.79], [1.48, 6.9, 33.67], [0.13, 2.78, 32.24], [2.93, 11.09, 32.21], [0.03, 8.28, 32.33], [2.88, 5.47, 32.32], [4.13, 7.15, 30.97], [1.5, 9.35, 30.64], [2.01, 3.9, 30.72], [4.27, 1.49, 30.47], [0.07, 5.43, 30.3], [5.74, 11.01, 30.12]], "largest_force_eV_per_A": 0.081}, "notes_on_the_results": {"known_limit": "Our DFT code often warns that a k-mesh, which is shifted off Γ, lacks the crystal's symmetry. For 107 bulk crystals with that warning, the HSE06 gaps were within 0.1 eV of VASP's. Its effect on the slabs is untested. ", "warnings": ["CdGeAs₂'s bare levels, and so the dipole, are those of its partly filled plane, and may be far from a real surface's. So may the line-up, where the crystals hardly bond.", "Alone, the slab of CdGeAs₂ has rearranged, moving an atom of Ge by 1.4 Å. Its bare levels are that slab's, and the work is measured against it."]}, "run_times": ["structure search with the learned potential PET-MAD and D3 (224 atoms): 773 s on 16 vCPUs (AMD EPYC).", "r²SCAN+rVV10 potentials and edges of a bulk crystal in our DFT code, 2 runs (8 to 10 atoms): 5 to 8 s each on 16 vCPUs (AMD EPYC, Intel Xeon).", "HSE06 band edges of a bulk crystal in our DFT code, 2 runs (8 to 10 atoms): 21 to 27 s each on 16 vCPUs (AMD EPYC, Intel Xeon).", "r²SCAN+rVV10 relaxation of a slab in our DFT code, 5 runs (64 to 224 atoms): 181 to 2,430 s each on 16 vCPUs (AMD EPYC, Intel Xeon).", "r²SCAN+rVV10 single point of a slab in our DFT code, 5 runs (64 to 224 atoms): 65 to 437 s each on 16 vCPUs (Intel Xeon)."]}